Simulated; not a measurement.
{"formula": "EuLuSi4N7", "space_group": "P6_3mc", "property": "orbital make-up of the electronic states", "method": {"name": "r²SCAN, with Löwdin's projections of the states", "program": "our DFT code", "known_error": "In our tests on 61 crystals, our DFT code and VASP agreed within 0.05 eV on a centre and 1 point on a share nine times in ten, but another choice of orbitals often changes a share by 10 to 60% of itself, and typically moves a centre by 0.1 eV, or by 0.3 for an early metal's d and 0.7 for a metal's p."}, "notes": ["Our DFT code projects the states on free atoms' orbitals, made orthogonal by Löwdin's method, and our own script averages over energy, so counts and shares are approximate.", "A shell's centre is the mean energy of the middle 80% of its filled states, over all its element's atoms, and its marks are the means around their 10% and 90% points. Its count includes its share of the bonds, so a formally empty shell has one too.", "Energies are from the valence-band top, and states are counted down to −12 eV. A shell may have gaps between its marks, so its centre is a mean and needn't be a level. Weight in a distant band can pull a mark far out, and the centre too.", "The shares of the highest filled and the lowest empty state are means over any states that are degenerate with them. Those within 0.3 eV can differ, since a flatter band nearby can outweigh that state.", "The rest of the states lies in shells that aren't named, such as most elements' outer s, or in no orbital, as between the atoms. Most metals' empty p shells aren't projected on, so their neighbours' counts and shares take in part of that weight.", "The d shells of Eu and Lu are wide enough to take in part of the neighbours' states, so their weight in the filled states can be too high.", "r²SCAN puts Lu's filled 4f levels too high, so their centre is too shallow.", "These states are calculated without spin–orbit coupling, which would split Eu 4f and Lu 4f.", "The remaining notes are on the crystal's structure and ground state.", "r²SCAN can make the volume of a compound of divalent Eu 5% too small.", "r²SCAN puts europium's filled 4f states too high, so the real gap may be much wider than r²SCAN's.", "r²SCAN can choose the wrong magnetic order, or give one to a crystal that really has none."], "caution": "Some of these results are doubtful; see the notes after them.", "structure": {"cell": {"a": 5.968, "c": 9.724}, "sites": [["Eu", "2b", "1/3", "2/3", 0], ["Lu", "2b", "1/3", "2/3", 0.3694], ["Si", "2a", 0, 0, 0.4442], ["Si", "6c", 0.1735, 0.8265, 0.6788], ["N", "2a", 0, 0, 0.2533], ["N", "6c", 0.1544, 0.8456, 0.5041], ["N", "6c", 0.4899, 0.5101, 0.732]], "relaxed_in": "r²SCAN", "starting_structure": "a guess, made by putting other elements into another crystal's structure, and relaxing or resizing it with learned potentials"}, "values": {"filled_shells": {"Eu 5d": {"electrons_per_atom": 0.9, "centre_eV": -4.83, "lower_mark_eV": -8.0, "upper_mark_eV": -3.0}, "Eu 4f": {"electrons_per_atom": 7.0, "centre_eV": -0.16, "lower_mark_eV": -0.2, "upper_mark_eV": -0.1}, "Lu 5d": {"electrons_per_atom": 1.3, "centre_eV": -5.74, "lower_mark_eV": -9.0, "upper_mark_eV": -3.6}, "Lu 4f": {"electrons_per_atom": 14.0, "centre_eV": -4.78, "lower_mark_eV": -5.1, "upper_mark_eV": -4.3}, "Si 3p": {"electrons_per_atom": 1.1, "centre_eV": -7.54, "lower_mark_eV": -10.2, "upper_mark_eV": -5.3}, "N 2p": {"electrons_per_atom": 4.4, "centre_eV": -5.91, "lower_mark_eV": -9.6, "upper_mark_eV": -3.4}}, "shares_within_0.3_eV_of_the_valence_band_top_percent": {"Eu 4f": 98, "N 2p": 1}, "shares_within_0.3_eV_of_the_conduction_band_bottom_percent": {"Eu 5d": 38, "Si 3p": 24, "N 2p": 5, "Lu 5d": 4, "Eu 4f": 3, "the rest": 26}, "shares_of_the_highest_filled_state_percent": {"Eu 4f": 94, "N 2p": 6}, "shares_of_the_lowest_empty_state_percent": {"Eu 5d": 44, "Si 3p": 25, "Eu 4f": 4, "N 2p": 3, "Lu 5d": 2, "the rest": 22}, "other_spins_edge_below_the_valence_band_top_eV": 2.5, "other_spins_edge_above_the_conduction_band_bottom_eV": 0.25, "top_and_bottom_have_opposite_spins": false}, "ground_state": {"method": "r²SCAN", "program": "our DFT code", "energy_above_hull_meV_per_atom": 0, "magnetic_order": "ferromagnetic", "kind_of_order_is_decided_in_this_method": false}, "notes_on_the_results": {"notes": ["What a shell has below the lowest energy that is counted, as in the 2s bands of N, O and F, is left out, so its count can be short. That limit may run through a band here, so the marks and centres of Si 3p may depend on it.", "The remaining notes are on the crystal's structure and ground state.", "The magnetic order is undecided, since the lowest states are too close to rank with confidence.", "The gap depends on the order: in r²SCAN and on the same k-points, another state, with opposed spins and no net moment, has a gap that is 0.11 eV wider."]}, "run_times": {"this_property": ["Our DFT code, r²SCAN single point with density of states (26 atoms, 108 k-points, 726-point k-mesh for the density of states, spin-polarised): 2.9 min on 16 vCPUs (Intel Xeon)."]}}